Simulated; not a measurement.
{"property": "nucleation of a metal on a surface: a small cluster, flat against heaped", "metal": "Ru", "atoms": 3, "substrate": "graphene", "series": ["Ru clusters on graphene, by the number of atoms", "Clusters of 3 atoms on graphene, by the metal", "Clusters of 3 Ru atoms, by the substrate"], "slab": "It's one free-standing layer. Its cell has 50 atoms.", "method": "Plane-wave PAW DFT, with a dipole correction, a 4×4 k-mesh and 0.05 eV of Gaussian smearing, from which the energies are extrapolated to none. r²SCAN+rVV10 (cutoff 450 eV) chose the structures. PBEsol (420 eV) and rev-vdW-DF2 (420 eV) relaxed those again wherever they give a value, with no wider search. Each of these has its own lattice constant. In the DFT code each final energy had a search for lower electronic states with collinear spins, which doesn't try every magnetic order. There is no spin–orbit, zero-point or thermal term, and no vibrations were calculated. The free atom is in each method's lowest state, which needn't be the real atom's.", "search": "The learned potentials PET-MAD-S v1.6.0 and PET-OMat-S v1.0.0 (with D3) and a third one relaxed 390 random, grown and altered starts, and any that split or came within 4.3 Å of its periodic image was dropped. r²SCAN+rVV10 at 450 eV on a 2×2 k-mesh shifted off Γ began to relax 17 of their low structures, and went on with 5, of which 2 had the full settings. A potential also chose some of the relaxations' steps, but every structure here ends on DFT's own forces (at most 0.06 eV/Å, or 0.08 in the other relaxed methods).", "definitions": "A cluster is heaped if an atom sits on top of others, or stands over 1.2 Å above one and clearly further from the slab, so an upright one counts. Any other is called flat, and can be tilted, puckered or even three-dimensional. Either may be a saddle. One under which a bond of the slab has parted counts apart, as reacted. Reactions, alloying and defects weren't searched for. But for their difference, the energies are of the lower of flat and heaped, and a positive binding is a gain.", "known_errors": "This method missed our own marks against measurements. In r²SCAN+rVV10, dimers' binding on metals had a median error of 47% (0.09 eV; always guessing the measured median gives 34%), too strong in 6 of 14, with the right sign in 10 of 11 changes over 0.1 eV. Lone atoms' binding, nearly all on metals, had a median error of 26% (0.53 eV; always guessing the measured median gives 15%), too strong in 21 of 26, with the right sign in 48 of 62 changes over 0.1 eV. Whether the flat cluster of six is the lower gave the observed wetting in 50 of 59 pairs, and wrongly said 'wets' in 9 and 'does not wet' in 0, while guessing that metals alone are wetted gets 50. No nitride, silica or passivated face was among these. A search of twice the effort from another seed, on 25 random pairs of this sort, ended over 0.1 eV lower for 8 of 129 structures and as much higher for 1 (by at most 1.2 eV, or 11% of that one's binding against free atoms). It found 6 forms that the first hadn't, and missed 3. With a denser mesh (and a metal one layer thicker) or a wider sheet, the binding per atom of 12 clusters of four against free atoms moved by at most 0.09 eV (2%). Heaped less flat moved by at most 0.11 eV (10% of its mean size), but for one case whose new search missed the lowest heap, by 2.0 eV.", "note": "Its flat form's atoms differ in height by 1.2 Å, so that form isn't a level layer.", "energies_eV": {"heaped less flat, for the whole cluster (positive if flat is lower)": {"r²SCAN+rVV10": -0.27, "PBEsol": -0.29, "rev-vdW-DF2": -0.22}, "binding per atom, against lone adatoms": {"r²SCAN+rVV10": 1.32, "PBEsol": 1.49, "rev-vdW-DF2": 1.53}, "binding of the last atom, against a lone adatom": {"r²SCAN+rVV10": 2.32, "PBEsol": 2.93, "rev-vdW-DF2": 2.8}, "energy per atom over the bulk metal": {"r²SCAN+rVV10": 3.95, "PBEsol": 3.95, "rev-vdW-DF2": 3.8}, "binding per atom, against free atoms": {"r²SCAN+rVV10": 2.72, "PBEsol": 3.82, "rev-vdW-DF2": 3.36}}, "agreement_on_the_sign": {"heaped less flat, for the whole cluster (positive if flat is lower)": "all 3 methods agree", "binding per atom, against lone adatoms": "all 3 methods agree"}, "structures_in_r²SCAN+rVV10": {"surface_cell_ang": [[12.27, 0.0], [6.14, 10.63]], "flat": {"shape": "planar", "raised_atoms": 0, "distances_between_neighbours_ang": [2.2, 2.2], "each_atom's_nearest_in_the_slab_ang": ["C 3.40", "C 2.15, C 2.16, C 2.38, C 2.38", "C 2.15, C 2.16, C 2.38, C 2.38"], "heights_over_the_clean_slab's_highest_atom_but_H_ang": [2.96, 1.79, 1.79], "largest_move_of_a_slab_atom_but_H_ang": 0.18, "bader_charge_e": 0.59, "atoms'_Hirshfeld_moments_muB": [1.8, 0.1, 0.1], "moment_of_the_cell_muB": 2.0, "work_function_eV": 4.44, "binding_within_the_cluster_lifted_off_and_frozen_eV": 5.41, "binding_of_that_frozen_cluster_to_the_slab_eV": 2.5, "distance_to_its_periodic_image_ang": 8.5, "atoms_from_its_middle_ang": ["Ru 0.00 0.00 0.78", "Ru -1.86 0.00 -0.39", "Ru 1.86 0.00 -0.39"], "nearest_slab_atoms_ang": ["C -1.22 -0.72 -2.32", "C 1.22 -0.72 -2.32", "C 1.22 0.72 -2.32", "C -1.22 0.72 -2.32", "C -2.46 -1.43 -2.19", "C 2.46 -1.43 -2.19", "C 2.46 1.43 -2.19", "C -2.46 1.43 -2.19", "C 3.69 -0.71 -2.12", "C 3.69 0.71 -2.12", "C -3.69 -0.71 -2.12", "C -3.69 0.71 -2.12", "C 0.00 -1.44 -2.36", "C 0.00 1.45 -2.36"]}, "heaped": {"shape": "planar", "raised_atoms": 1, "distances_between_neighbours_ang": [2.24, 2.24], "each_atom's_nearest_in_the_slab_ang": ["C 3.39", "C 2.07, C 2.20, C 2.20", "C 2.07, C 2.20, C 2.20"], "heights_over_the_clean_slab's_highest_atom_but_H_ang": [3.21, 1.74, 1.74], "largest_move_of_a_slab_atom_but_H_ang": 0.09, "bader_charge_e": 0.64, "atoms'_Hirshfeld_moments_muB": [1.6, 0.2, 0.2], "moment_of_the_cell_muB": 2.0, "work_function_eV": 3.87, "binding_within_the_cluster_lifted_off_and_frozen_eV": 5.66, "binding_of_that_frozen_cluster_to_the_slab_eV": 2.51, "distance_to_its_periodic_image_ang": 9.5, "atoms_from_its_middle_ang": ["Ru 0.00 0.00 0.98", "Ru 1.46 -0.84 -0.49", "Ru -1.46 0.84 -0.49"], "nearest_slab_atoms_ang": ["C 0.63 -0.36 -2.32", "C -0.63 0.36 -2.32", "C 0.61 -1.79 -2.28", "C -0.61 1.79 -2.28", "C 1.85 0.37 -2.28", "C -1.85 -0.37 -2.28", "C 1.85 -2.50 -2.25", "C 3.09 -0.35 -2.25", "C -1.85 2.50 -2.25", "C -3.09 0.35 -2.25", "C 3.08 -1.78 -2.22", "C -3.08 1.78 -2.22", "C -0.63 -2.50 -2.28", "C 0.63 2.50 -2.28", "C 1.85 1.80 -2.28", "C -1.85 -1.80 -2.28"]}}, "lone_adatom": {"binding_against_the_free_atom_eV": {"r²SCAN+rVV10": 1.4, "PBEsol": 2.33, "rev-vdW-DF2": 1.83}, "in_r²SCAN+rVV10": {"each_atom's_nearest_in_the_slab_ang": ["C 2.25, C 2.25, C 2.25, C 2.25, C 2.25, C 2.25"], "heights_over_the_clean_slab's_highest_atom_but_H_ang": [1.74], "largest_move_of_a_slab_atom_but_H_ang": 0.02, "bader_charge_e": 0.46, "atoms'_Hirshfeld_moments_muB": [1.7], "moment_of_the_cell_muB": 2.0, "work_function_eV": 3.71}}, "free_atom's_unpaired_electrons": {"r²SCAN+rVV10": 4.0, "PBEsol": 4.0, "rev-vdW-DF2": 4.0}, "bulk_metal_cohesive_energy_eV": {"r²SCAN+rVV10": 6.67, "PBEsol": 7.77, "rev-vdW-DF2": 7.16}, "clean_slab_in_r²SCAN+rVV10": {"work_function_eV": 4.27}, "other_runs": "Those of the lone adatom, the clean slab and the other references are in this pair's record of two atoms, and each smaller cluster's in its own.", "run_times": ["relaxations with a learned potential, and not DFT, 4 runs (53 atoms): 1 to 9 s each on one shared H100.", "search for a cluster's structures on the learned potential PET-MAD-S v1.6.0 (53 atoms): 189 s on 8 vCPUs (AMD EPYC).", "search for a cluster's structures on the learned potential PET-OMat-S v1.0.0 (53 atoms): 191 s on 8 vCPUs (Intel Xeon).", "r²SCAN+rVV10 points of a first look at a cluster, in the DFT code, 9 runs (53 atoms): 123 to 213 s each on 8 vCPUs (AMD EPYC).", "r²SCAN+rVV10 points of a first look at a cluster (first steps chosen on PET-MAD-S v1.6.0, corrected to them), in the DFT code, 4 runs (53 atoms): 203 to 364 s each on 8 vCPUs (AMD EPYC).", "r²SCAN+rVV10 points of a first look at a cluster (first steps chosen on PET-OMat-S v1.0.0, corrected to them), in the DFT code, 4 runs (53 atoms): 127 to 240 s each on 8 vCPUs (AMD EPYC).", "r²SCAN+rVV10 points that relax a cluster (first steps chosen on PET-OMat-S v1.0.0, corrected to them), in the DFT code (53 atoms): 41 s on 8 vCPUs (AMD EPYC).", "r²SCAN+rVV10 points that relax a cluster, in the DFT code, 4 runs (53 atoms): 71 to 280 s each on 8 vCPUs (AMD EPYC).", "r²SCAN+rVV10 points that relax a cluster, with the search for lower states (first steps chosen on PET-OMat-S v1.0.0, corrected to them), in the DFT code (53 atoms): 294 s on 16 vCPUs (AMD EPYC).", "r²SCAN+rVV10 points that relax a cluster, with the search for lower states, in the DFT code (53 atoms): 420 s on 16 vCPUs (AMD EPYC).", "PBEsol points that relax a cluster, with the search for lower states (first steps chosen on PET-OMat-S v1.0.0, corrected to them), in the DFT code (53 atoms): 136 s on 16 vCPUs (AMD EPYC).", "rev-vdW-DF2 points that relax a cluster, with the search for lower states (first steps chosen on PET-OMat-S v1.0.0, corrected to them), in the DFT code (53 atoms): 168 s on 16 vCPUs (AMD EPYC).", "r²SCAN+rVV10 single points of a cluster lifted off its slab, with the search for lower states, in the DFT code, 2 runs (3 atoms): 355 to 408 s each on 8 vCPUs (AMD EPYC).", "PBEsol points that relax a cluster, with the search for lower states, in the DFT code (53 atoms): 152 s on 16 vCPUs (AMD EPYC).", "rev-vdW-DF2 points that relax a cluster, with the search for lower states, in the DFT code (53 atoms): 157 s on 16 vCPUs (AMD EPYC)."]}